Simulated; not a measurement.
{"property": "nucleation of a metal on a surface: a small cluster, flat against heaped", "metal": "Pd", "atoms": 6, "substrate": "α-cristobalite SiO₂(101) with 2.4 OSiMe₃ and 2.4 OH per nm²", "series": ["Pd clusters on α-cristobalite SiO₂(101) with 2.4 OSiMe₃ and 2.4 OH per nm², by the number of atoms", "Clusters of 6 atoms on α-cristobalite SiO₂(101) with 2.4 OSiMe₃ and 2.4 OH per nm², by the metal", "Clusters of 6 Pd atoms, by the substrate"], "slab": "The slab was cut from the bulk crystal, with two sheets of tetrahedra. Its lowest layers are held at the bulk's places, and their cut bonds are capped with H. Its top was annealed with the learned potential PET-MAD-S 1.6, and r²SCAN+rVV10 then chose among several forms. SiMe₃ took the place of H in half of the silanols. Its cell has 160 atoms. The groups are crowded, and this is one of several ways to place them.", "method": "Plane-wave PAW DFT, with a dipole correction, a 2×2 k-mesh and 0.03 eV of Gaussian smearing, from which the energies are extrapolated to none. r²SCAN+rVV10 (cutoff 570 eV) chose the structures. PBEsol (510 eV) and rev-vdW-DF2 (510 eV) relaxed those again wherever they give a value, with no wider search. All are on r²SCAN+rVV10's lattice. HSE06+D3(BJ) (510 eV) gives single points on r²SCAN+rVV10's structures. In the DFT code each final energy had a search for lower electronic states with collinear spins, which doesn't try every magnetic order. There is no spin–orbit, zero-point or thermal term, and no vibrations were calculated. The free atom is in each method's lowest state, which needn't be the real atom's.", "search": "The learned potentials PET-MAD-S v1.6.0 and PET-OMat-S v1.0.0 (with D3) and a third one relaxed 546 random, grown and altered starts, and any that split or came within 4.3 Å of its periodic image was dropped. r²SCAN+rVV10 at 450 eV on a 1×1 k-mesh shifted off Γ began to relax 21 of their low structures, and went on with 9, of which 4 had the full settings. A potential also chose some of the relaxations' steps, but every structure here ends on DFT's own forces (at most 0.06 eV/Å, or 0.08 in the other relaxed methods).", "definitions": "A cluster is heaped if an atom sits on top of others, or stands over 1.2 Å above one and clearly further from the slab, so an upright one counts. Any other is called flat, and can be tilted, puckered or even three-dimensional. Either may be a saddle. One under which a bond of the slab has parted counts apart, as reacted. Reactions, alloying and defects weren't searched for. But for their difference, the energies are of the lower of flat and heaped, and a positive binding is a gain.", "known_errors": "This method missed our own marks against measurements. In r²SCAN+rVV10, dimers' binding on metals had a median error of 47% (0.09 eV; always guessing the measured median gives 34%), too strong in 6 of 14, with the right sign in 10 of 11 changes over 0.1 eV. Lone atoms' binding, nearly all on metals, had a median error of 26% (0.53 eV; always guessing the measured median gives 15%), too strong in 21 of 26, with the right sign in 48 of 62 changes over 0.1 eV. Whether the flat cluster of six is the lower gave the observed wetting in 50 of 59 pairs, and wrongly said 'wets' in 9 and 'does not wet' in 0, while guessing that metals alone are wetted gets 50. No nitride, silica or passivated face was among these. A search of twice the effort from another seed, on 25 random pairs of this sort, ended over 0.1 eV lower for 8 of 129 structures and as much higher for 1 (by at most 1.2 eV, or 11% of that one's binding against free atoms). It found 6 forms that the first hadn't, and missed 3. With a denser mesh (and a metal one layer thicker) or a wider sheet, the binding per atom of 12 clusters of four against free atoms moved by at most 0.09 eV (2%). Heaped less flat moved by at most 0.11 eV (10% of its mean size), but for one case whose new search missed the lowest heap, by 2.0 eV.", "doubts": ["Bulk Pd is magnetic in r²SCAN+rVV10, which the real metal isn't.", "Some of these results are doubtful; see the notes after them."], "note": "Its flat form's atoms differ in height by 1.0 Å, so that form isn't a level layer.", "energies_eV": {"heaped less flat, for the whole cluster (positive if flat is lower)": {"r²SCAN+rVV10": -3.93, "PBEsol": -3.24, "rev-vdW-DF2": -3.81, "HSE06+D3(BJ)": -3.24}, "binding per atom, against lone adatoms": {"r²SCAN+rVV10": 0.72, "PBEsol": 0.57, "rev-vdW-DF2": 0.72, "HSE06+D3(BJ)": 0.56}, "binding of the last atom, against a lone adatom": {"r²SCAN+rVV10": 1.04, "PBEsol": 1.01, "rev-vdW-DF2": 1.06}, "energy per atom over the bulk metal": {"r²SCAN+rVV10": 1.83, "PBEsol": 1.85, "rev-vdW-DF2": 1.76}, "binding per atom, against free atoms": {"r²SCAN+rVV10": 2.61, "PBEsol": 2.6, "rev-vdW-DF2": 2.27, "HSE06+D3(BJ)": 1.98}, "binding against two clusters, of 4 and 2 atoms": {"r²SCAN+rVV10": 1.68, "PBEsol": 1.63, "rev-vdW-DF2": 1.76, "HSE06+D3(BJ)": 1.26}, "binding against two clusters, of 3 and 3 atoms": {"r²SCAN+rVV10": 2.53, "PBEsol": 2.34, "rev-vdW-DF2": 2.38}}, "agreement_on_the_sign": {"heaped less flat, for the whole cluster (positive if flat is lower)": "all 4 methods agree", "binding per atom, against lone adatoms": "all 4 methods agree"}, "changes_of_form": ["Of the flat structures that r²SCAN+rVV10 followed, 2 became heaped and 2 reacted with the surface. So the one that is given may be barely stable, or a saddle."], "reacted_over_the_lowest_intact_in_r²SCAN+rVV10_eV": 0.05, "structures_in_r²SCAN+rVV10": {"surface_cell_ang": [[12.86, 0.0], [-2.05, 12.69]], "flat": {"shape": "three-dimensional", "raised_atoms": 0, "distances_between_neighbours_ang": [2.58, 2.74, 2.75, 2.77, 2.84], "each_atom's_nearest_in_the_slab_ang": ["H 1.82, H 1.95, C 2.24, C 2.35", "H 1.92, H 2.01, H 2.04, H 2.05, C 2.37", "H 2.01, H 2.01, H 2.05, H 2.06, C 2.43, C 2.45", "H 1.81, C 2.23", "H 1.86, H 2.04", "H 1.70, O 2.11, C 2.27"], "heights_over_the_clean_slab's_highest_atom_but_H_ang": [-0.59, -1.17, -0.81, -0.71, -1.05, -1.64], "largest_move_of_a_slab_atom_but_H_ang": 1.13, "bader_charge_e": 0.01, "atoms'_Hirshfeld_moments_muB": [0.0, 0.0, 0.0, 0.0, 0.0, 0.0], "moment_of_the_cell_muB": 0.0, "highest_filled_and_lowest_empty_level_on_the_mesh_from_the_vacuum_eV": [-3.71, -2.61], "binding_within_the_cluster_lifted_off_and_frozen_eV": 6.47, "binding_of_that_frozen_cluster_to_the_slab_eV": 5.24, "distance_to_its_periodic_image_ang": 5.7, "atoms_from_its_middle_ang": ["Pd -2.98 3.85 0.41", "Pd -4.31 1.72 -0.17", "Pd -1.82 0.62 0.18", "Pd 0.62 -0.82 0.29", "Pd 2.97 -2.25 -0.05", "Pd 5.51 -3.11 -0.65"], "nearest_slab_atoms_ang": ["H 5.94 -3.06 1.00", "H 2.34 -0.51 -0.21", "H -4.77 3.65 0.15", "H -5.63 0.34 0.02", "H -1.67 2.58 -0.28", "H -0.37 1.86 0.80", "H -4.64 0.25 -1.56", "H 3.45 -3.06 -1.86", "H -3.35 2.62 -1.74", "H -2.46 -1.15 -0.63", "H -3.22 -0.66 0.98", "H -1.27 3.23 1.47", "O 4.25 -3.57 -2.28", "C 2.21 0.70 -0.03", "C -4.95 4.83 0.03", "C 7.08 -2.74 0.96", "H 1.94 0.99 1.00", "C -0.86 2.83 0.51", "C -5.41 -0.24 -0.92", "C -3.06 -1.49 0.25", "H -1.89 5.86 1.32", "H 1.61 1.19 -0.79", "Si -3.85 6.33 -0.27", "H 5.09 -0.86 0.98", "O 0.43 -0.35 -2.45", "Si 8.06 -1.91 -0.41", "O 8.15 -2.90 -1.74", "H 7.60 -3.64 1.30", "C -2.60 6.65 1.09", "H -5.59 5.05 0.89", "H -0.23 0.35 -2.34", "O -2.89 2.99 -2.55", "H -2.52 -2.29 0.76", "H -5.59 4.78 -0.86", "H 7.06 -2.02 1.78", "H -6.34 -0.25 -1.48", "H -7.20 2.67 -0.89", "H -1.00 5.84 -1.20", "O 4.35 0.19 -1.74", "O -3.16 6.33 -1.77", "H -7.04 0.71 1.44", "C 4.89 0.20 1.17", "Si 4.04 0.96 -0.31", "H -3.17 6.84 2.01"]}, "heaped": {"shape": "three-dimensional", "raised_atoms": 2, "distances_between_neighbours_ang": [2.53, 2.55, 2.59, 2.61, 2.63, 2.65, 2.68, 2.68, 2.69, 2.7, 2.71, 2.72], "each_atom's_nearest_in_the_slab_ang": ["H 2.11, O 2.30", "H 2.02, H 2.11, C 2.41", "H 2.04, H 2.31, C 2.59", "H 2.53", "H 2.04, H 2.27, C 2.54, O 2.79", "H 2.06"], "heights_over_the_clean_slab's_highest_atom_but_H_ang": [-1.77, -1.01, -0.08, 0.79, -1.86, 0.73], "largest_move_of_a_slab_atom_but_H_ang": 0.51, "bader_charge_e": 0.07, "atoms'_Hirshfeld_moments_muB": [0.4, 0.2, 0.4, 0.4, 0.2, 0.3], "moment_of_the_cell_muB": 2.0, "highest_filled_and_lowest_empty_level_on_the_mesh_from_the_vacuum_eV": [-3.56, -3.22], "binding_within_the_cluster_lifted_off_and_frozen_eV": 12.99, "binding_of_that_frozen_cluster_to_the_slab_eV": 2.65, "distance_to_its_periodic_image_ang": 9.2, "atoms_from_its_middle_ang": ["Pd 0.37 1.27 -1.24", "Pd -1.86 -0.02 -0.48", "Pd 1.83 0.08 0.46", "Pd -0.44 1.28 1.32", "Pd 0.34 -1.34 -1.33", "Pd -0.24 -1.26 1.26"], "nearest_slab_atoms_ang": ["H -3.77 -0.14 0.18", "H 3.40 1.21 -0.16", "H 0.94 -3.14 -0.56", "H -1.74 -2.53 0.65", "H 0.45 3.10 -0.18", "H -3.53 1.03 -1.23", "H 2.36 -0.70 -2.15", "O -0.70 2.44 -2.90", "H 2.69 2.06 1.29", "C -4.12 0.79 -0.32", "C 0.85 -3.83 -1.43", "H 1.47 -3.46 -2.26", "C 3.39 2.15 0.45", "H -0.19 -3.89 -1.76", "O -0.87 -2.00 -3.75", "H -3.99 1.62 0.38", "H -1.23 3.22 -2.72", "C 1.10 3.99 -0.32", "C -2.01 -3.61 0.62", "H 4.89 -0.38 0.05", "H -1.09 -4.19 0.53", "O 0.15 0.40 -4.28", "O 3.14 -0.74 -2.75", "O 2.96 2.95 -2.24", "H 0.67 4.61 -1.10", "Si -0.68 1.77 -4.40", "H 4.40 2.25 0.86"]}, "reacted": {"shape": "three-dimensional", "distances_between_neighbours_ang": [2.55, 2.58, 2.58, 2.59, 2.59, 2.61, 2.62, 2.68, 2.7, 2.73], "each_atom's_nearest_in_the_slab_ang": ["H 1.94, C 2.04", "H 1.90, H 2.03, C 2.38, C 2.52, Si 2.58", "H 2.11, C 2.59", "O 2.31, O 2.50, H 2.62", "H 2.24, Si 2.30, C 2.51", "H 2.74"], "heights_over_the_clean_slab's_highest_atom_but_H_ang": [0.52, -1.15, -0.16, -1.84, 0.34, 0.51], "slab_bonds_parted": {"C–Si": 1}, "largest_move_of_a_slab_atom_but_H_ang": 2.68, "bader_charge_e": -0.2, "atoms'_Hirshfeld_moments_muB": [0.0, 0.3, 0.6, 0.5, 0.1, 0.5], "moment_of_the_cell_muB": 2.0, "highest_filled_and_lowest_empty_level_on_the_mesh_from_the_vacuum_eV": [-4.14, -3.57], "distance_to_its_periodic_image_ang": 8.5, "atoms_from_its_middle_ang": ["Pd 1.66 3.31 0.82", "Pd -1.83 -2.09 -0.86", "Pd -1.41 0.27 0.14", "Pd 0.37 -0.62 -1.54", "Pd 1.11 0.80 0.63", "Pd 0.10 -1.67 0.81"], "nearest_slab_atoms_ang": ["H -3.56 -1.40 -1.24", "H 1.62 4.63 -0.60", "H -0.80 -3.70 -1.53", "C 1.68 2.27 2.58", "H -1.59 2.22 -0.66", "H 1.93 1.20 2.67", "Si 1.96 2.02 -1.12", "O 1.21 1.30 -2.50", "C 1.68 3.90 -1.46", "C -4.10 -2.35 -1.52", "H 2.49 2.81 3.10", "O 1.36 -2.40 -3.00", "H -1.99 0.22 -2.30", "C -1.56 -4.51 -1.50", "Si -3.40 -4.10 -1.25", "C -2.60 2.53 -0.33", "H 0.73 2.45 3.10", "H -2.67 2.51 0.76", "H -3.36 1.88 -0.78", "H 2.61 -1.41 -0.27", "H -0.64 4.76 0.12", "H 2.25 -2.44 -2.63", "H 0.77 4.08 -2.03", "H -4.40 -2.19 -2.56", "H 2.54 4.27 -2.03", "H -1.24 -5.18 -0.70", "H -4.98 -2.30 -0.88", "H 2.58 -3.18 -0.48", "C 3.18 -2.34 -0.12", "H 3.30 -2.47 0.96", "O -2.52 0.70 -2.98", "H 4.38 1.93 -0.54", "H -1.44 -5.01 -2.47"]}}, "states_in_HSE06+D3(BJ)": {"flat": {"moment_of_the_cell_muB": 0.0, "highest_filled_and_lowest_empty_level_on_the_mesh_from_the_vacuum_eV": [-4.18, -2.15]}, "heaped": {"moment_of_the_cell_muB": 2.0, "highest_filled_and_lowest_empty_level_on_the_mesh_from_the_vacuum_eV": [-4.0, -2.68]}, "clean slab": {"band_edges_from_the_vacuum_on_a_2x2_mesh_through_Gamma_eV": [-7.51, -0.78]}, "D3's_part_of_heaped_less_flat_which_can_jump_with_coordination_eV": 0.25}, "lone_adatom": {"binding_against_the_free_atom_eV": {"r²SCAN+rVV10": 1.89, "PBEsol": 2.02, "rev-vdW-DF2": 1.55, "HSE06+D3(BJ)": 1.43}, "in_r²SCAN+rVV10": {"each_atom's_nearest_in_the_slab_ang": ["H 1.88, H 1.91, H 2.03, C 2.31, C 2.32"], "heights_over_the_clean_slab's_highest_atom_but_H_ang": [-1.42], "largest_move_of_a_slab_atom_but_H_ang": 0.6, "bader_charge_e": 0.0, "atoms'_Hirshfeld_moments_muB": [0.0], "moment_of_the_cell_muB": 0.0, "highest_filled_and_lowest_empty_level_on_the_mesh_from_the_vacuum_eV": [-4.72, -1.04]}}, "free_atom's_unpaired_electrons": {"r²SCAN+rVV10": 0.0, "PBEsol": 0.0, "rev-vdW-DF2": 0.0, "HSE06+D3(BJ)": 0.0}, "bulk_metal_cohesive_energy_eV": {"r²SCAN+rVV10": 4.44, "PBEsol": 4.44, "rev-vdW-DF2": 4.02}, "clean_slab_in_r²SCAN+rVV10": {"band_edges_from_the_vacuum_on_a_2x2_mesh_through_Gamma_eV": [-6.86, -0.93]}, "other_runs": "Those of the lone adatom, the clean slab and the other references are in this pair's record of two atoms, and each smaller cluster's in its own.", "notes_on_the_results": {"doubts": ["Under the lone adatom, a slab atom over 4.5 Å away moved by 0.6 Å, so its energy may include a change of the surface itself.", "The lone adatom lies 1.4 Å below the slab's highest atom but H, and so in the surface or a hollow of it.", "Under the flat cluster of 5, a slab atom over 4.5 Å away moved by 0.7 Å, so its energy may include a change of the surface itself.", "An atom of the flat cluster of 5 lies 2.0 Å below the slab's highest atom but H, and so in the surface or a hollow of it.", "An atom of the heaped cluster of 5 lies 1.9 Å below the slab's highest atom but H, and so in the surface or a hollow of it.", "Under the flat cluster, a slab atom over 4.5 Å away moved by 1.0 Å, so its energy may include a change of the surface itself.", "An atom of the flat cluster lies 1.6 Å below the slab's highest atom but H, and so in the surface or a hollow of it.", "Under the heaped cluster, a slab atom over 4.5 Å away moved by 0.4 Å, so its energy may include a change of the surface itself.", "An atom of the heaped cluster lies 1.9 Å below the slab's highest atom but H, and so in the surface or a hollow of it.", "With 1, 2 and 3 Pd a reacted structure lies lower in r²SCAN+rVV10, so the intact ones that the energies use are only metastable.", "The program questioned the state or energy of the heaped cluster of 5 in PBEsol (unconfirmed_state)."]}, "run_times": ["relaxations with a learned potential, and not DFT, 5 runs (166 atoms): 1 to 63 s each on one shared H100.", "search for a cluster's structures on the learned potential PET-MAD-S v1.6.0 (166 atoms): 3,779 s on 8 vCPUs (AMD EPYC).", "search for a cluster's structures on the learned potential PET-OMat-S v1.0.0 (166 atoms): 2,643 s on 8 vCPUs (AMD EPYC).", "r²SCAN+rVV10 points of a first look at a cluster, in the DFT code, 9 runs (166 atoms): 13 to 24 s each on one H100.", "r²SCAN+rVV10 points of a first look at a cluster (first steps chosen on PET-MAD-S v1.6.0, corrected to them), in the DFT code, 6 runs (166 atoms): 22 to 51 s each on one H100.", "r²SCAN+rVV10 points of a first look at a cluster (first steps chosen on PET-OMat-S v1.0.0, corrected to them), in the DFT code, 6 runs (166 atoms): 21 to 25 s each on one H100.", "r²SCAN+rVV10 points that relax a cluster, in the DFT code, 4 runs (166 atoms): 17 to 39 s each on one H100.", "r²SCAN+rVV10 points that relax a cluster (first steps chosen on PET-OMat-S v1.0.0, corrected to them), in the DFT code, 3 runs (166 atoms): 36 to 81 s each on one H100.", "r²SCAN+rVV10 points that relax a cluster (first steps chosen on PET-MAD-S v1.6.0, corrected to them), in the DFT code, 2 runs (166 atoms): 24 to 31 s each on one H100.", "r²SCAN+rVV10 points that relax a cluster, with the search for lower states, in the DFT code, 3 runs (166 atoms): 35 to 48 s each on one H100.", "r²SCAN+rVV10 points that relax a cluster, with the search for lower states (first steps chosen on PET-OMat-S v1.0.0, corrected to them), in the DFT code (166 atoms): 35 s on one H100.", "PBEsol points that relax a cluster, with the search for lower states, in the DFT code, 2 runs (166 atoms): 43 to 50 s each on one H100.", "rev-vdW-DF2 points that relax a cluster, with the search for lower states, in the DFT code, 2 runs (166 atoms): 36 to 43 s each on one H100.", "HSE06+D3(BJ) single point of a cluster on its slab, with the search for lower states, in the DFT code, 2 runs (166 atoms): 96 to 163 s each on one H100.", "r²SCAN+rVV10 single points of a cluster lifted off its slab, with the search for lower states, in the DFT code, 2 runs (6 atoms): 20 to 32 s each on one H100."]}